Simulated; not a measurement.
{"material": "amorphous La₅₄Si₄₆ oxynitride with 8% N", "family": "silicate, aluminate and oxynitride glasses", "design": {"Al": 0, "Mg": 0, "Sr": 0, "La": 54, "Y": 0, "Sc": 0, "Ta": 0, "Ti": 0, "nitrogen": 8}, "nominal_atomic_percent": {"La": 20.27, "Si": 17.27, "O": 57.46, "N": 5.0}, "method": "One small cell of this glass, which a learned potential quenched from the melt. r²SCAN in the DFT code relaxed the atoms without spin, in a cell whose volume the potential had set, and HSE06 was run on the result. A gap lies between a cell's highest filled and lowest empty levels at Γ, so tail and defect states count. The formation energy is from the elements' crystals and O₂ and N₂ molecules, with no correction. The quench is many orders of magnitude faster than any real melt's, and the glass has no hydrogen or pores, so a deposited film may be denser or lighter. This composition may crystallise, unmix or lose nitrogen when it is really melted.", "check_against_measurements": "None of these values has been checked against measurements.", "atoms_in_the_cell": {"La": 16, "N": 4, "O": 46, "Si": 14}, "shows_crystalline_order": false, "formation_energy_ev_per_atom": -3.218, "r2scan_gap_ev": 3.923, "hse06_gap_ev": 5.003, "relaxation": {"converged": true, "steps": 10, "energy_change_ev": -0.135, "largest_force_left_ev_per_angstrom": 0.031}, "structure_from_the_learned_potential": {"cubic_cell_side_angstrom": 10.575, "positions_angstrom": {"La": [[10.304, 9.611, 10.231], [3.046, 10.342, 3.194], [8.282, 4.429, 1.275], [2.881, 4.064, 7.19], [5.628, 6.319, 8.381], [8.432, 8.48, 5.866], [6.501, 8.223, 1.976], [3.563, 0.944, 9.798], [5.12, 3.11, 3.857], [1.094, 3.971, 3.68], [8.54, 0.714, 3.565], [10.396, 2.501, 8.685], [1.03, 5.957, 0.093], [2.169, 8.374, 7.39], [9.711, 5.889, 7.845], [4.417, 6.486, 4.794]], "N": [[3.535, 6.584, 10.567], [5.99, 1.948, 10.474], [5.723, 8.089, 10.142], [1.966, 10.419, 5.806]], "O": [[8.183, 8.938, 0.078], [9.15, 4.107, 3.684], [4.028, 1.323, 4.896], [9.464, 5.28, 10.117], [6.416, 4.653, 9.993], [8.423, 6.634, 2.039], [6.699, 1.998, 7.806], [0.573, 2.197, 6.424], [1.682, 1.777, 2.688], [1.308, 1.265, 0.005], [6.833, 10.535, 1.889], [10.087, 0.585, 1.764], [4.674, 4.182, 1.261], [3.623, 6.384, 7.205], [3.325, 1.554, 7.554], [0.929, 5.318, 5.672], [0.056, 7.693, 6.215], [8.603, 1.38, 9.676], [10.566, 3.249, 1.318], [2.275, 7.521, 4.835], [2.382, 5.214, 2.037], [0.588, 7.646, 9.048], [9.773, 0.049, 5.491], [4.49, 9.964, 6.555], [7.008, 2.431, 2.393], [0.307, 0.071, 7.955], [6.63, 10.323, 8.958], [4.814, 8.995, 4.049], [8.389, 5.85, 5.723], [3.989, 3.409, 9.409], [7.458, 3.2, 5.451], [0.095, 7.987, 1.406], [3.894, 9.183, 1.26], [7.718, 7.911, 8.247], [6.015, 7.89, 6.031], [3.262, 9.159, 9.355], [4.57, 1.37, 2.082], [6.6, 5.064, 3.892], [10.546, 6.743, 3.676], [6.905, 10.201, 5.139], [1.054, 4.494, 8.566], [5.824, 4.384, 7.048], [3.398, 4.296, 4.767], [8.806, 8.778, 3.367], [8.521, 3.828, 7.761], [4.732, 6.523, 2.456]], "Si": [[7.116, 3.398, 7.073], [3.402, 0.627, 6.223], [7.086, 8.825, 9.476], [0.835, 6.824, 5.058], [9.63, 7.584, 2.583], [0.614, 1.744, 1.442], [5.554, 9.364, 5.456], [6.105, 1.345, 1.535], [0.511, 0.546, 6.356], [7.069, 1.293, 9.233], [5.258, 3.605, 10.373], [4.047, 8.233, 10.501], [3.839, 5.669, 1.406], [7.976, 4.661, 4.68]]}}, "structure_relaxed_by_dft": {"cubic_cell_side_angstrom": 10.575, "positions_angstrom": {"La": [[10.309, 9.644, 10.245], [2.992, 10.327, 3.189], [8.279, 4.398, 1.242], [2.836, 4.01, 7.168], [5.599, 6.279, 8.419], [8.442, 8.628, 5.978], [6.55, 8.197, 2.015], [3.584, 0.871, 9.803], [5.12, 3.08, 3.866], [1.099, 4.026, 3.652], [8.563, 0.751, 3.567], [10.357, 2.596, 8.817], [1.009, 6.004, 0.08], [2.157, 8.34, 7.363], [9.724, 5.876, 7.778], [4.426, 6.475, 4.78]], "N": [[3.514, 6.589, 10.544], [5.921, 1.909, 10.489], [5.728, 8.095, 10.24], [1.939, 10.423, 5.849]], "O": [[8.21, 8.917, 0.075], [9.148, 4.076, 3.669], [4.008, 1.293, 4.907], [9.477, 5.164, 10.087], [6.397, 4.597, 9.994], [8.477, 6.633, 2.021], [6.693, 2.0, 7.83], [0.687, 2.255, 6.571], [1.668, 1.823, 2.739], [1.351, 1.268, 0.049], [6.846, 10.51, 1.871], [10.123, 0.593, 1.791], [4.648, 4.181, 1.256], [3.65, 6.359, 7.163], [3.39, 1.482, 7.572], [0.932, 5.349, 5.684], [0.035, 7.725, 6.152], [8.56, 1.427, 9.761], [10.574, 3.244, 1.287], [2.273, 7.528, 4.817], [2.386, 5.246, 2.027], [0.543, 7.66, 9.026], [9.775, 0.194, 5.536], [4.479, 9.877, 6.478], [7.003, 2.403, 2.384], [0.249, 0.089, 8.005], [6.645, 10.315, 8.968], [4.833, 9.019, 3.948], [8.399, 5.817, 5.701], [3.952, 3.404, 9.402], [7.47, 3.17, 5.453], [0.121, 8.038, 1.429], [3.718, 9.265, 1.167], [7.644, 7.897, 8.267], [6.094, 7.913, 5.891], [3.351, 9.106, 9.244], [4.571, 1.339, 2.122], [6.586, 5.016, 3.887], [0.021, 6.678, 3.627], [6.891, 10.273, 5.106], [1.068, 4.561, 8.542], [5.831, 4.375, 7.034], [3.388, 4.299, 4.757], [8.855, 8.754, 3.434], [8.513, 3.824, 7.769], [4.763, 6.543, 2.409]], "Si": [[7.118, 3.385, 7.07], [3.413, 0.574, 6.233], [7.071, 8.816, 9.517], [0.831, 6.837, 5.036], [9.663, 7.59, 2.596], [0.641, 1.757, 1.467], [5.569, 9.371, 5.357], [6.094, 1.313, 1.554], [0.521, 0.614, 6.438], [7.048, 1.296, 9.255], [5.212, 3.579, 10.378], [4.026, 8.234, 10.493], [3.839, 5.685, 1.393], [7.971, 4.637, 4.669]]}}, "run_times": ["a learned potential's quench at 7 K/ps in LAMMPS, 4 melts to a run, 4 runs (397 to 402 atoms): 3,404 to 3,783 s each on 4 vCPUs (AMD EPYC).", "a learned potential's quench of 6 small cells in LAMMPS (80 atoms): 194 s on 4 vCPUs (AMD EPYC).", "r²SCAN relaxation, 6 runs (77 to 80 atoms): 27 to 85 s each on 16 vCPUs (AMD EPYC, Intel Xeon).", "r²SCAN single point, 6 runs (77 to 80 atoms): 5 to 13 s each on 16 vCPUs (AMD EPYC, Intel Xeon).", "HSE06 single point, 6 runs (77 to 80 atoms): 13 to 40 s each on 16 vCPUs (AMD EPYC, Intel Xeon)."]}